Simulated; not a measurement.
{"material": "A monolayer of Ga₂Se₃, of α-In₂Se₃'s type, with added electrons or holes", "series": ["A monolayer of Ga₂Se₃, of α-In₂Se₃'s type: the density of added electrons changes"], "method": "Plane-wave PAW DFT in VASP, for free-standing layers, in r²SCAN+rVV10, PBEsol, PBEsol with spin–orbit coupling and LDA at 600 eV and 24×24 k-points. Each method's structures were relaxed with no field or carriers, and their atoms are held, so only the electrons respond. Electrons are added, or for a negative density taken away, with Fermi–Dirac fillings at 300 K and a truncated Coulomb interaction. So their field is the same on both sides, as between two distant, equal gates. A point is null where that field would pull the electrons out into the vacuum. Energies are the electrons' free energies. There is no magnetism, and spin–orbit coupling only where it's named, though it can decide which valleys the carriers fill. VASP's BRMIX warning comes at the first mixing, since the runs start from neutral atoms. At +1 and +3×10¹³ electrons/cm² the carriers can fill light pockets, so all but the energies are from 45×45 k-points. With added holes, the band edge is also sought between the k-points, every 0.02 Å⁻¹ along the lines of symmetry. Each layer's type of structure is assumed, and it may never have been made in that form. The FFT grids are set by hand, so that compared runs share them, and VASP warns wherever one is under its accurate size.", "definitions": "The cell is hexagonal, with 5 atoms. In the polar form the planes are stacked as AbBcA from the bottom, so that the lower metal is fourfold and the upper one sixfold, and reversal swaps those. The polar shift is the middle anion's height over the metals' mean. A metal counts as sixfold if its second distance to that anion is under 1.38 times its first, unless both metals' are over 1.3 times and they have slid over 0.3 of the lattice constant from the stacking AbCaB. The top of the reversal is the highest point of the path by which every cell reverses at once, with the lattice held and with no field or carriers. The opposite polarity is the polar form's mirror image, with the opposite steps. The potential's step is the electrostatic potential in the vacuum above less that below, and so is positive where the dipole points up. With carriers, each side's sloping potential is carried on to the plane midway between the outermost atoms. Each list runs over the stated points.", "known_errors": ["The response to carriers wasn't checked against measurements in these layers.", "With the atoms held, the lattice's own response is missing."], "added_electrons_1e13_per_cm2": [-10, -3, -1, 0, 1, 3], "polar form": {"potential's_step_mV": {"r²SCAN+rVV10": [-1048.1, -1216.7, -1262.8, -1285.3, -1288.6, -1292.1], "PBEsol": [-965.3, -1115.7, -1156.7, -1176.8, -1166.0, -1164.3], "PBEsol with spin–orbit coupling": [-963.8, -1112.2, -1152.6, -1172.4, -1162.8, -1161.2], "LDA": [-999.6, -1148.0, -1188.5, -1208.3, -1204.2, -1204.9]}, "Fermi_level_over_the_carriers'_band_edge_meV": {"r²SCAN+rVV10": [-66.0, -5.0, 32.0, null, 12.0, 71.0], "PBEsol": [-69.0, -6.0, 32.0, null, 80.0, 145.0], "PBEsol with spin–orbit coupling": [-68.0, -7.0, 30.0, null, 73.0, 138.0], "LDA": [-72.0, -7.0, 31.0, null, 48.0, 111.0]}}, "energies_meV_per_cell": {"the top of the reversal over the polar form": {"r²SCAN+rVV10": [-24.79, 19.22, 34.44, 42.47, 45.65, 52.01], "PBEsol": [12.77, 57.94, 73.99, 82.51, 86.66, 94.62], "LDA": [26.7, 69.9, 85.5, 93.81, 97.38, 104.36]}}, "r²SCAN+rVV10_structure_of_the_polar_form": {"cell_A": [[3.2702, -1.8881, 0.0], [3.2702, 1.8881, 0.0], [0.0, 0.0, 21.0]], "fractional_positions": {"Se": "0.0000 0.0000 0.3502; 0.3333 0.3333 0.5148; 0.0000 0.0000 0.6497", "Ga": "0.3333 0.3333 0.4042; 0.6667 0.6667 0.5910"}}, "run_times": ["r²SCAN+rVV10 relaxation in VASP, 3 runs (5 atoms): 229 to 680 s each on 8 vCPUs (AMD EPYC).", "r²SCAN+rVV10 relaxation in VASP, 5 runs (5 atoms): 599 to 1,096 s each on 16 vCPUs (AMD EPYC, Intel Xeon).", "r²SCAN+rVV10 elastic band in VASP, 3 runs (5 atoms): 539 to 1,895 s each on 32 vCPUs (AMD EPYC, Intel Xeon).", "r²SCAN+rVV10 single point and bands with carriers in VASP, 3 runs (5 atoms): 182 to 216 s each on 32 vCPUs (AMD EPYC, Intel Xeon).", "r²SCAN+rVV10 single point with carriers in VASP, 11 runs (5 atoms): 153 to 597 s each on 32 vCPUs (AMD EPYC, Intel Xeon).", "PBEsol relaxation in VASP, 7 runs (5 atoms): 57 to 451 s each on 8 vCPUs (AMD EPYC, Intel Xeon).", "PBEsol elastic band in VASP (5 atoms): 860 s on 32 vCPUs (AMD EPYC).", "PBEsol single point and bands with carriers in VASP, 3 runs (5 atoms): 44 to 111 s each on 32 vCPUs (AMD EPYC, Intel Xeon).", "PBEsol single point with carriers in VASP, 11 runs (5 atoms): 36 to 378 s each on 32 vCPUs (AMD EPYC, Intel Xeon).", "PBEsol single point and bands with carriers and spin–orbit coupling in VASP, 3 runs (5 atoms): 303 to 395 s each on 32 vCPUs (AMD EPYC, Intel Xeon).", "PBEsol single point with carriers and spin–orbit coupling in VASP, 5 runs (5 atoms): 230 to 1,693 s each on 32 vCPUs (AMD EPYC).", "LDA relaxation in VASP, 7 runs (5 atoms): 49 to 418 s each on 8 vCPUs (AMD EPYC, Intel Xeon).", "LDA elastic band in VASP (5 atoms): 618 s on 32 vCPUs (AMD EPYC).", "LDA single point and bands with carriers in VASP, 3 runs (5 atoms): 48 to 59 s each on 32 vCPUs (Intel Xeon).", "LDA single point with carriers in VASP, 11 runs (5 atoms): 50 to 459 s each on 32 vCPUs (AMD EPYC, Intel Xeon)."]}